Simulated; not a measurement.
{"property": "local vibrational modes of a defect", "host": "α-Al₂O₃", "formula": "Al2O3", "defect": "Si on a site of Al paired with an interstitial O", "symbol": "Si_Al–O_i", "charge": "-1", "space_group_of_the_host": "R-3c", "series": ["Local modes of an interstitial O paired with another defect, in α-Al₂O₃", "Local modes of Si_Al–O_i in α-Al₂O₃, by charge", "Local modes of Si_Al–O_i(-1) across hosts"], "method": "Every value is calculated by DFT, and not measured, in the plane-wave PAW program VASP 6.6.1, and is in the meta-GGA r²SCAN unless it's under another method's name. The cell has 190 sites, on the lattice of r²SCAN in our DFT code, with one mean-value k-point, a cutoff of 500 eV and the PAW files Al, O_GW_new and Si. Its charge has a uniform background, and its forces no correction for that. Each run began with a rough one in PBEsol, from neutral atoms, whose mismatch in charge can set off a BRMIX warning there. The form and spin that it starts from were the lowest at this charge in HSE06, in a search of many sites, shapes and spins in our DFT code, on an earlier build, in which this charge is stable for some Fermi levels. That leaves out states whose carrier spreads into the host's bands. Such a search misses a lower form in about 4% of cases. r²SCAN relaxed that start, and moved each light atom (Si#2 and O#1) by ±0.02 Å along three axes. The other force constants began as the perfect supercell's in r²SCAN, with guessed springs for new bonds. Those that a local mode needs were then calculated, by further moves along it, until at least 95% of it lay along calculated moves. That analysis is by our own code. To compare methods, r²SCAN, the screened hybrid HSE06 and the GGAs PBEsol and RPBE were each set to relax the defect in a cell of 80 sites with one k-point, and to move it there along the highest of those modes, up to three (only the highest of a degenerate set), allowing for a small change in their shape. All keep that one lattice. Each method's own would change its values. There is no dispersion term, spin–orbit coupling, temperature or zero-point expansion of the lattice.", "lab_check": "For modes of heavier atoms, r²SCAN passed a check against 45 measured lines in semiconductors, with none in an oxide. It found no mode for one. Its harmonic values of the rest were 2.0% off on average and 9% at worst, and its changes between defects in one host were 8% off, with the right sign in 269 of the 270 that were over 3%. HSE06 was about 2% off, and PBEsol and RPBE 3 to 4% too low. Over both H and heavier atoms, 45 isotope shifts were 4.6% off. Most of the measured lines were read in abstracts, reviews and tables, and no mode in a gap of the host's bands was among them.", "known_error": "Most defects' modes in such crystals differ by under 3% between this cell and a smaller one. But among those for which the smaller was given up, as here, they differed by up to 15%, and no cell larger than this one was tried. Harder PAW files at 950 eV changed 115 defects' modes by 0.5% on average and 7% at most. Moving every atom changed three defects' by at most 0.2%. A mode near a band's edge can count as local in one cell and not in another, and one can be missed if it's weakly localised, above all in a gap, or if it lies mostly on a displaced neighbour. Under 1,000 cm⁻¹ HSE06's values, which come from its forces, are now and then rough. ", "definitions": "A local mode here lies outside the perfect crystal's phonon bands (over 1% above their top, or in a gap and 2.5% clear of them), and has at least 30% of its kinetic energy on the light atoms and their neighbours. The defect's other atoms may have modes of their own, which are given apart, and only where they were calculated and lie over 2% above the bands. The point group is that of the atoms within about 3 Å of the defect, to 0.05 Å. Modes that it makes degenerate are given as one, at their mean, since the cell's shape and its k-points can split them, and can lower the point group too. Wavenumbers are harmonic unless they're called anharmonic, and are for each element's commonest isotope. Whether a mode shows in infrared absorption or Raman scattering isn't calculated. A light atom's force constants and own wavenumbers are with every other atom held, along its three principal axes, and aren't lines of a spectrum. Its quartiles are those of the wavenumbers among which its kinetic energy along that axis is shared once all atoms move. Inside the host's bands these are rough, since they rest mostly on the perfect crystal's force constants, and are no sharp lines. A small v is a vacancy.", "notes": ["A smaller cell, of 80 sites, was tried first and given up. A light atom's bond came out 2.1% off the search's."], "structure_in_r²SCAN": {"shape": "One O lies between the sites, with 4 Al at 1.85 to 1.93 Å and 3 O at 2.16 to 2.28 Å. One O lies between the sites, with 4 Al at 1.86 to 1.97 Å and 3 O at 2.16 to 2.29 Å. One Si lies on a 6-fold site of Al, with 6 O at 1.70 to 2.00 Å. A 4-fold site of O is empty, 1.14 Å from the O, 1.09 Å from the O and 4.75 Å from the Si.", "point_group": "C1", "atoms_Å": {"O#1": "0.000 0.000 0.000", "Si#2": "1.731 -2.236 -2.591", "O#3": "1.214 -1.114 -1.429", "O#4": "0.217 -2.165 -3.409", "O#5": "2.458 -3.611 -3.351", "O#6": "2.629 -0.922 -3.393", "Al#7": "1.726 0.499 -0.441", "Al#8": "-0.584 -0.716 1.641", "Al#9": "-0.584 -0.654 -1.705", "Al#10": "-0.592 1.821 0.267", "O#11": "1.036 -3.477 -1.262", "O#12": "3.226 -2.261 -1.258", "O#13": "-0.033 1.075 1.875", "O#14": "-1.630 0.785 -1.393", "O#15": "1.216 2.172 3.311"}, "largest_force_left_eV/Å": 0.01}, "electrons_in_r²SCAN": {"net_spin_μB": 0, "least_gap_within_one_spin_at_the_k_point_eV": 6.23, "energies_of_other_net_spins_above_it_unrelaxed_with_80_sites_and_one_k_point_eV": {"2 μB": 7.1}}, "top_of_the_host's_phonon_bands_in_r²SCAN": "877 cm⁻¹, from the force constants of a perfect cell of 190 sites. Those lack the long-range field of the longest longitudinal optical waves, which may lie higher, or in a gap. Without that field a gap among the optical bands can also close, and a mode in it then isn't listed.", "local_modes": [{"r²SCAN_wavenumber_cm⁻¹": 988, "degeneracy": 1, "lies": "13% above the host's phonon bands", "shares_of_its_kinetic_energy": {"O#3": 0.46, "O#1": 0.22, "Si#2": 0.09, "O#13": 0.09, "O#15": 0.06}, "moves_for_a_longest_of_1": {"O#1": "-0.28 0.28 0.56", "Si#2": "-0.12 0.25 0.20", "O#3": "0.45 -0.66 -0.60", "O#4": "0.09 -0.01 0.05", "O#5": "0.04 -0.08 -0.05", "O#6": "-0.03 -0.07 0.05", "Al#8": "0.04 0.04 -0.04", "Al#10": "0.04 -0.05 0.00", "O#11": "0.04 0.06 -0.04", "O#12": "-0.09 0.03 -0.05", "O#13": "-0.14 -0.18 -0.38", "O#14": "-0.08 0.03 0.03", "O#15": "0.17 0.25 0.22"}, "changes_of_bonds_with_those_moves": {"Si#2–O#3": -1.32, "Si#2–O#4": -0.12, "Si#2–O#5": 0.44, "Si#2–O#6": -0.12, "Si#2–O#12": -0.14, "O#1–Al#7": 0.33, "O#1–Al#8": -0.53, "O#1–Al#9": 0.51, "O#1–Al#10": -0.49, "O#1–O#13": -1.04, "O#1–O#3": 1.65}, "direction_of_O#1's_move": "36° from the c axis", "isotopes_in_r²SCAN": [{"change": "³⁰Si in place of ²⁸Si at Si#2", "wavenumber_cm⁻¹": 986, "shift_cm⁻¹": -2.8}, {"change": "¹⁸O in place of ¹⁶O at O#1", "wavenumber_cm⁻¹": 978, "shift_cm⁻¹": -10.5}, {"change": "¹⁸O in place of ¹⁶O at O#3", "wavenumber_cm⁻¹": 970, "shift_cm⁻¹": -18.0}], "by_method_with_80_sites_and_one_k_point_cm⁻¹": {"r²SCAN": 993, "HSE06": 993, "PBEsol": 965, "RPBE": 975}, "methods'_range_as_%_of_their_mean": 2.8}, {"r²SCAN_wavenumber_cm⁻¹": 951, "degeneracy": 1, "lies": "8% above the host's phonon bands", "motion": "It's mostly a motion of other atoms, with under a tenth of its kinetic energy on Si#2 and O#1.", "shares_of_its_kinetic_energy": {"O#15": 0.47, "O#13": 0.2, "O#3": 0.13, "Si#2": 0.03}, "moves_for_a_longest_of_1": {"O#1": "0.09 0.00 0.01", "Si#2": "0.08 -0.14 -0.11", "O#3": "-0.23 0.35 0.30", "O#4": "-0.08 -0.01 -0.05", "O#5": "-0.03 0.04 0.03", "O#6": "0.02 0.05 -0.04", "Al#8": "0.03 0.05 0.05", "Al#10": "0.01 0.00 0.08", "O#11": "-0.04 -0.05 0.03", "O#12": "0.06 -0.02 0.03", "O#13": "-0.31 -0.24 -0.52", "O#15": "0.46 0.67 0.57"}, "changes_of_bonds_with_those_moves": {"Si#2–O#3": 0.7, "Si#2–O#4": 0.13, "Si#2–O#5": -0.25, "O#1–O#13": -0.57, "O#1–O#3": -0.56}, "isotopes_in_r²SCAN": [{"change": "³⁰Si in place of ²⁸Si at Si#2", "wavenumber_cm⁻¹": 950, "shift_cm⁻¹": -1.0}, {"change": "¹⁸O in place of ¹⁶O at O#15", "wavenumber_cm⁻¹": 927, "shift_cm⁻¹": -23.6}], "by_method_with_80_sites_and_one_k_point_cm⁻¹": {"r²SCAN": 968, "HSE06": 966, "PBEsol": 943, "RPBE": 953}, "methods'_range_as_%_of_their_mean": 2.6}], "light_atoms_in_r²SCAN": [{"atom": "Si#2", "neighbours_Å": {"O#3": 1.696, "O#4": 1.723, "O#5": 1.731, "O#6": 1.782, "O#11": 1.946, "O#12": 2.003}, "principal_axes": [{"axis": "-0.35 0.75 0.57", "force_constant_eV/Å²": 45.1, "own_wavenumber_cm⁻¹": 662, "quartiles_cm⁻¹": [440, 620, 810]}, {"axis": "0.93 0.20 0.31", "force_constant_eV/Å²": 26.9, "own_wavenumber_cm⁻¹": 512, "quartiles_cm⁻¹": [270, 440, 630]}, {"axis": "-0.11 -0.63 0.77", "force_constant_eV/Å²": 22.3, "own_wavenumber_cm⁻¹": 465, "quartiles_cm⁻¹": [270, 370, 550]}]}, {"atom": "O#1", "neighbours_Å": {"Al#7": 1.85, "Al#8": 1.883, "Al#9": 1.917, "Al#10": 1.933, "O#13": 2.162, "O#3": 2.181, "O#14": 2.284}, "principal_axes": [{"axis": "-0.32 0.32 0.89", "force_constant_eV/Å²": 32.8, "own_wavenumber_cm⁻¹": 747, "quartiles_cm⁻¹": [500, 790, 890]}, {"axis": "0.89 -0.21 0.40", "force_constant_eV/Å²": 20.3, "own_wavenumber_cm⁻¹": 588, "quartiles_cm⁻¹": [360, 600, 710]}, {"axis": "-0.31 -0.92 0.22", "force_constant_eV/Å²": 18.5, "own_wavenumber_cm⁻¹": 561, "quartiles_cm⁻¹": [400, 500, 710]}]}], "bonds_by_method_with_80_sites_and_one_k_point_Å": {"mean from Si#2 to O#3, O#4 and O#5": {"r²SCAN": 1.721, "HSE06": 1.719, "PBEsol": 1.728, "RPBE": 1.727}, "mean from O#1 to Al#7, Al#8 and Al#9": {"r²SCAN": 1.895, "HSE06": 1.893, "PBEsol": 1.903, "RPBE": 1.904}}, "host_crystal": {"primitive_cell_Å": ["-4.7596 0.0000 0.0000", "2.3798 -4.1219 0.0000", "-2.3798 1.3740 4.3321"], "supercell_matrices": {"190 sites": [[-2, -3, -1], [0, 2, -1], [3, 0, -1]], "80 sites": [[-2, -2, 0], [-2, 0, 0], [0, 0, -2]]}}, "run_times": ["r²SCAN relaxation, force constants and local modes, in VASP, in the small cell (81 atoms): 5,002 s on 16 vCPUs (Intel Xeon).", "r²SCAN relaxation, force constants and local modes, in VASP, in the main cell (191 atoms): 7,850 s on 32 vCPUs (Intel Xeon).", "r²SCAN relaxation and displacements, in VASP, in the small cell (81 atoms): 918 s on 16 vCPUs (AMD EPYC).", "HSE06 relaxation and displacements, in VASP, in the small cell (81 atoms): 1,538 s on 16 vCPUs (AMD EPYC).", "PBEsol relaxation and displacements, in VASP, in the small cell (81 atoms): 378 s on 16 vCPUs (AMD EPYC).", "RPBE relaxation and displacements, in VASP, in the small cell (81 atoms): 368 s on 16 vCPUs (AMD EPYC).", "r²SCAN single point at another spin, in VASP, in the small cell (81 atoms): 117 s on 16 vCPUs (AMD EPYC)."]}